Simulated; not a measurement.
{"property": "migration barrier, by several methods", "host": "GeO2", "host_structure": "rutile", "defect": "vacancy of O", "charge": 2, "unpaired_electrons": 0, "definition": "One hop of an atom of O into the fully charged vacancy, over the second shortest distance between two sites of that element (in r²SCAN's perfect crystal, 2.68 Å), counted from the lower of its two ends. It had one elastic band, and no other path or form was sought, so it needn't be the barrier to long-range diffusion. That charge needn't be the stable one. This hop runs at 58° to the c axis, which lies along z.", "in_every_method": "The structures are r²SCAN's, in fixed supercells on the host's r²SCAN lattice, and the other methods' values are at those. A method shares the doubts of those that it builds on. There is no zero-point, thermal or spin–orbit term, and the two functionals have no added dispersion term. The supercells have no spin polarisation. A charged cell has a uniform background, and no correction, which would nearly cancel in a barrier.", "check_against_measurements": "The measured barriers were in cubic halides, LiH, MgO and SrTiO₃, and all but one were under 1 eV, so they say little of other oxides, nitrides or higher charges, whose errors may be several times as large.", "methods": [{"method": "r²SCAN", "program": "dft", "how": "Plane-wave PAW DFT at 520 eV, in 288 sites. The structures were relaxed with one mean-value k-point, and the value is from single points with 2×2×2 k-points.", "known_error": "It missed 18 measured barriers of vacancies in simple salts and oxides by 0.10 eV on average (at worst 0.34 too low).", "barrier_eV": 1.71, "energies_of_the_band's_images_as_relaxed_eV": [0.0, 0.36, 1.19, 1.71, 1.23, 0.54, 0.0]}, {"method": "HSE06", "program": "dft", "how": "r²SCAN's value, plus the change from r²SCAN to HSE06 in self-consistent single points, in 96 sites at 520 eV with 2×2×2 k-points.", "known_error": "It missed 18 measured barriers of vacancies in simple salts and oxides by 0.12 eV on average (at worst 0.38 too low).", "barrier_eV": 1.72}, {"method": "RPA+ on r²SCAN's orbitals", "program": "dft", "how": "r²SCAN's value, plus the change from r²SCAN to exact exchange with random-phase correlation and a local short-range correction, evaluated once on r²SCAN's orbitals. That is for the whole cell of 96 sites at 500 eV, without the cores' correlation, at the one k-point (½, ½, 0).", "known_error": "It missed 18 measured barriers of vacancies in simple salts and oxides by 0.09 eV on average (at worst 0.33 too low). Another k-point moved its change by up to 0.24 eV in a test with a small gap, and by 0.03 or less in four others.", "barrier_eV": 1.71, "each_run_with_its_scf": ["26.7 minutes on 32 vCPUs, with 27 GiB", "25.6 minutes on 32 vCPUs, with 27 GiB"]}, {"method": "RPA+ on HSE06's orbitals", "program": "dft", "how": "HSE06's value, plus the change from HSE06 to exact exchange with random-phase correlation and a local short-range correction, evaluated once on HSE06's orbitals. That is for the whole cell of 96 sites at 500 eV, without the cores' correlation, at the one k-point (½, ½, 0).", "known_error": "It missed 18 measured barriers of vacancies in simple salts and oxides by 0.09 eV on average (at worst 0.34 too low). Other k-points moved its change by up to 0.05 eV in five hops in Si and Ge.", "barrier_eV": 1.72, "each_run_with_its_scf": ["31.9 minutes on 32 vCPUs, with 38 GiB", "31.6 minutes on 32 vCPUs, with 38 GiB"]}, {"method": "CCSD(T) embedded in RPA+", "program": "dft", "how": "The value in RPA+ on HSE06's orbitals, plus the change when coupled cluster with singles, doubles and perturbative triples replaces it for 64 electrons on and around 3 O and 4 Ge, in the same cell and at the same k-point. It keeps about 8 to 11 virtual natural orbitals for each occupied one, with an MP2 correction for more. The rest of the crystal stays in RPA+.", "known_error": "It missed 18 measured barriers of vacancies in simple salts and oxides by 0.09 eV on average (at worst 0.34 too low). A larger region or more virtual orbitals moved it by up to 0.03 eV in five simple closed-shell hops.", "barrier_eV": 1.73, "each_run_with_its_scf_and_rpa": ["69.7 minutes on 32 vCPUs, with 38 GiB", "75.2 minutes on 32 vCPUs, with 38 GiB"]}], "warnings_in_those_runs": {"correlation_precision": "With these settings, the correlated method runs partly below double precision."}, "structures": {"about": "r²SCAN's places in the smaller cell, in Å, of the atoms near the change, at the minimum and then at the saddle, where like atoms are paired by nearness. A star marks CCSD(T)'s region.", "unit_cell_ang": [[0.0, 0.0, 2.87], [4.41, 0.0, 0.0], [0.0, 4.41, 0.0]], "supercell_ang": [[0.0, 8.821, 5.74], [8.821, 0.0, -5.74], [0.0, 8.821, -5.74]], "atoms": ["O* 0.00 0.00 0.00 → -0.36 1.02 -0.47", "Ge* 1.06 0.62 -1.39 → 1.06 0.77 -1.45", "Ge* 0.88 0.80 1.48 → 0.98 0.95 1.53", "Ge* -1.33 -1.43 0.04 → -1.49 -1.53 0.03", "Ge* -1.42 3.10 0.20 → -1.28 2.85 0.14", "O* 1.68 1.68 0.00 → 1.88 1.62 0.07", "O* -0.48 2.16 1.49 → -0.40 2.19 1.61", "O -2.60 1.65 0.04 → -2.72 1.65 0.08", "O -2.18 -0.56 -1.39 → -2.23 -0.60 -1.39", "O 0.00 0.00 -2.77 → 0.04 -0.04 -2.86", "O -2.17 -0.57 1.48 → -2.15 -0.54 1.45", "O -0.45 -2.26 -1.39 → -0.42 -2.16 -1.34", "O 2.23 -0.55 1.46 → 2.16 -0.56 1.44", "O -0.45 -2.27 1.47 → -0.44 -2.21 1.42", "O 2.30 -0.63 -1.39 → 2.21 -0.59 -1.37", "O 0.03 -0.06 2.91 → 0.05 -0.03 2.88", "O -2.04 3.72 -1.39 → -1.98 3.64 -1.36", "O 1.68 1.68 -2.77 → 1.69 1.72 -2.83", "O 0.03 4.28 0.04 → 0.07 4.23 0.04", "O 1.76 -2.77 0.05 → 1.77 -2.77 0.05", "O -2.60 1.65 -2.81 → -2.60 1.61 -2.81"]}, "run_times": ["r²SCAN relaxation of the crystal, in the DFT code (6 atoms): 12 s on 16 vCPUs (AMD EPYC).", "r²SCAN relaxation, in the DFT code, 4 runs (95 to 287 atoms): 16 to 127 s each on 16 vCPUs (AMD EPYC).", "r²SCAN elastic band, in the DFT code, 2 runs (95 to 287 atoms): 47 to 315 s each on 32 vCPUs (AMD EPYC).", "r²SCAN single point, in the DFT code, 4 runs (95 to 287 atoms): 21 to 198 s each on 16 vCPUs (AMD EPYC).", "HSE06 single point, in the DFT code, 2 runs (95 atoms): 104 to 107 s each on 16 vCPUs (AMD EPYC).", "RPA+ single point on r²SCAN's orbitals, in the DFT code, 2 runs (95 atoms): 1,536 to 1,601 s each on 32 vCPUs (AMD EPYC).", "RPA+ single point on HSE06's orbitals, in the DFT code, 2 runs (95 atoms): 1,898 to 1,912 s each on 32 vCPUs (AMD EPYC).", "CCSD(T) within RPA+ single point on HSE06's orbitals, in the DFT code, 2 runs (95 atoms): 4,181 to 4,511 s each on 32 vCPUs (AMD EPYC)."]}